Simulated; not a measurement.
{"material": "Pbcn W₂C(101) on P-3m1 MgI₂(0001)", "family": "metals on semiconductors and insulators", "design": {"substrate": "MgI2", "film": "W2C", "fit": 1}, "method": "One abrupt interface between two stoichiometric slabs in vacuum, at 0 K, with the film strained to the substrate. Indices are on the axes of each space group's standard setting. Each crystal was relaxed beforehand in r²SCAN+rVV10 in VASP. The learned potential PET-MAD ranked its faces and endings, and with D3 chose the arrangement, and but for magnetic metals and some other magnets set the film's thinning and inner displacements and each slab's far face, which DFT holds as they are. r²SCAN+rVV10 in our DFT code (PAW, 480 eV, dipole correction) relaxed up to 6 Å on each side of the interface, and the same atoms of each slab alone, for up to three pairs of endings. The values are those of the pair with the highest work of separation less the cost of its two cuts, which is the potential's less what the bare slabs gain in DFT. Band edges are those of the unstrained bulk crystals in HSE06, plus any spin–orbit shift from r²SCAN in VASP, lined up by the atoms' potentials in each slab's middle, and followed to the interface along any field there.", "check_against_measurements": {"summary": "The barriers were compared with published measurements on 249 pairs, whatever face was measured and with a pair's two barriers related by its measured gap, and were 0.45 eV off for electrons and 0.53 for holes (root mean square), with the largest misses on wide gaps. Their differences between two substrates under one metal beat predicting none, though for electrons only narrowly without the gaps of over 5 eV, but those between two metals on one substrate didn't: they were 0.44 eV off against 0.38, though 70% of those measured at 0.2 eV or more had the right sign. The works were compared with those of 62 pairs, mostly from liquid drops on ceramics or glass and then raised by 28% (the median by which the solid metals' calculated surface energies exceed their liquids' measured surface tensions), and were 0.76 J/m² too high on average, most of all on nitrides, SiC and diamond, and their differences were worse than predicting none (1.04 against 0.54 J/m²). The dipole is unchecked. Where two metals' barriers were calculated to differ by 0.65 eV or more, the measured difference was typically a third of that, so a ranking of metals is the calculation's, and may not hold in real contacts. The 25 electron barriers that were calculated at 0.6 eV or less, with 1.5 eV or more for holes, were 0.5 eV too low on average. About a fifth of the library was added after this comparison: most of its magnets, ordered alloys and semimetals, every crystal of over 24 atoms, and those with Pr, Nd or a noble gas. Eleven electron barriers with those metals, seven of them Cr's, were then 0.77 eV off, or 0.43 without Cr on BN, which was 2.2 eV too low. Three more were stopped unfinished.", "properties": {"electron barrier": {"bar": "missed, with an error in a change of substrate of 0.63 eV, against a bar of 0.40 and 1.31 for predicting no change", "least_change_taken_as_resolved": "0.65 eV"}, "hole barrier": {"bar": "missed, with an error in a change of substrate of 0.80 eV, against a bar of 0.40 and 1.71 for predicting no change", "least_change_taken_as_resolved": "0.8 eV"}}, "failed": {"a barrier's change between two metals on one substrate": "an error of 0.44 eV, against a bar of 0.40 and 0.38 for predicting no change", "work of separation": "an error in a change of 1.04 J/m², against a bar of 0.45 and 0.54 for predicting no change"}}, "known_limit": "Against measurements of liquid metals on crystals with a gap, this method's works of separation did worse than predicting no change. They are those of ideal, clean faces, and can be many times the measured ones, above all on diamond, SiC and nitrides.", "warnings": ["Nothing tests how far the two crystals would react in time, or whether this interface could be grown. Other faces, endings or oxygen contents can give very different values."], "substrate": {"formula": "MgI2", "space_group": "P-3m1", "lattice_lengths_A": [4.155, 4.155, 6.869], "face": "(0001)", "cells_in_the_ending": 1, "outer_planes_before_relaxing": "I, Mg at 1.7 Å", "on_the_relaxed_bare_face": "each element's outermost atom lies at a depth of 0.0 Å for I and 1.7 Å for Mg", "hse06_gap_eV": 4.14, "r2scan_rvv10_gap_without_spin_orbit_coupling_eV": 4.08, "spin_orbit_coupling_included": true, "bare_ionisation_energy_eV": 6.64, "bare_electron_affinity_eV": 2.5}, "film": {"formula": "W2C", "space_group": "Pbcn", "lattice_lengths_A": [4.705, 6.063, 5.194], "face": "(101)", "cells_in_the_ending": 1, "outer_planes_before_relaxing": "W₂, WC₂ at 0.4 Å, W at 0.6 Å, W₂ at 1.8 Å", "on_the_relaxed_bare_face": "each element's outermost atom lies at a depth of 0.0 Å for C and 0.2 Å for W", "note": "The lattice lengths are the unstrained crystal's, and the bare levels the strained film's.", "bare_work_function_eV": 4.46}, "fit": "2 cells of W₂C(101) on 6 of MgI₂(0001), with [10-1] along [1-100], in 89.7 Å² and 138 atoms; the film is strained by +2.8% and +2.7% in the plane and −1.9% along its normal", "values": {"electron_barrier_eV": 0.69, "hole_barrier_eV": 3.45, "work_of_separation_J_per_m2": 0.53, "shortest_distance_across_A": 2.89, "interface_dipole_eV": 1.27}, "standard_errors": {}, "definitions": {"electron_barrier_eV": "The substrate's conduction edge less the Fermi level.", "hole_barrier_eV": "The Fermi level less the substrate's valence edge.", "work_of_separation_J_per_m2": "The energy to part the interface into two relaxed slabs, with the film still strained.", "shortest_distance_across_A": "The shortest distance between an atom of the substrate and one of the film.", "interface_dipole_eV": "How far joining raises the film's levels against the substrate's, from where a common vacuum level puts them."}, "search": ["the learned potential PET-MAD, with D3's dispersion, relaxed 48 placings of 3 pairs of endings, and has a work of separation of 0.58 J/m² for this one", "MgI₂ ends, before relaxing and in one cell of its face, in I, Mg at 1.7 Å", "W₂C ends, before relaxing and in one cell of its face, in W₂, WC₂ at 0.4 Å, W at 0.6 Å, W₂ at 1.8 Å"], "other_endings": ["in the same DFT with W₂C ending in W, W₂ at 1.2 Å, WC₂ at 1.5 Å, W at 1.7 Å (the cut goes through a plane of W₂, and leaves it partly filled, with W), which ranks 0.10 J/m² behind: electron barrier 0.48 eV, hole barrier 3.66 eV, dipole +1.27 eV and work of separation 0.49 J/m², with a bare work function of 4.25 eV for W₂C and W–I nearest across (its joined cell's furthest atom, of W, moved 0.55 Å)", "in the same DFT with W₂C ending in WC₂, W₂ at 0.5 Å, W₂ at 1.7 Å, WC₂ at 2.1 Å (the cut goes through a plane of W₂C₂, and leaves it partly filled, with WC₂), which ranks 0.16 J/m² behind: electron barrier 0.86 eV, hole barrier 3.27 eV, dipole +1.20 eV and work of separation 0.44 J/m², with a bare work function of 4.56 eV for W₂C and W–I nearest across (its joined cell's furthest atom, of W, moved 0.43 Å)"], "bonding": "shortest distance across 2.89 Å (W–I, the film's atom first); contacts within 1.17 times their covalent radii and 0.7 Å of both atoms' shortest: W–I 6.7 per nm² at 2.89–3.43 Å", "structure": {"cell_A": [[0.0, 7.197, 0.0], [-12.466, 0.0, 0.0], [0.0, 0.0, 44.8]], "symbols": "I Mg I I Mg I I Mg I I Mg I I Mg I I Mg I I Mg I I Mg I I Mg I I Mg I I Mg I I Mg I I Mg I I Mg I I Mg I I Mg I I Mg I I Mg I W W C C W W W W C C W W W W C C W W W W C C W W W W C C W W W W C C W W W W C C W W W W C C W W W W C C W W W W C C W W W W C C W W W W C C W W W W C C W W W W C C W W", "substrate_atoms": 54, "positions_from_the_learned_potential_A": [[-6.24, 1.2, 7.22], [-8.32, 7.19, 8.88], [-8.32, 2.39, 10.54], [-6.23, 1.2, 14.06], [-8.31, 0.0, 15.72], [-8.31, 2.4, 17.39], [-6.2, 1.16, 20.83], [-8.31, 0.06, 22.4], [-8.3, 2.37, 24.1], [-8.31, 4.79, 7.22], [-10.39, 3.59, 8.88], [-10.39, 5.99, 10.54], [-8.31, 4.8, 14.06], [-10.39, 3.6, 15.72], [-10.39, 6.0, 17.39], [-8.27, 4.82, 20.9], [-10.41, 3.56, 22.42], [-10.44, 6.04, 24.07], [-2.08, 1.2, 7.22], [-4.16, 7.19, 8.88], [-4.16, 2.39, 10.54], [-2.08, 1.2, 14.06], [-4.16, 0.0, 15.72], [-4.16, 2.4, 17.39], [-2.1, 1.21, 20.84], [-4.14, 0.03, 22.49], [-4.2, 2.35, 24.21], [-4.16, 4.79, 7.22], [-6.24, 3.59, 8.88], [-6.24, 5.99, 10.54], [-4.16, 4.8, 14.06], [-6.23, 3.6, 15.72], [-6.23, 6.0, 17.39], [-4.15, 4.8, 20.94], [-6.22, 3.53, 22.46], [-6.22, 5.91, 24.32], [-10.39, 1.2, 7.22], [-0.0, 7.19, 8.88], [-0.0, 2.39, 10.54], [-10.39, 1.2, 14.06], [0.0, 0.0, 15.72], [-0.0, 2.4, 17.39], [-10.38, 1.2, 20.77], [-12.46, 0.07, 22.38], [-12.42, 2.41, 24.18], [-0.0, 4.79, 7.22], [-2.08, 3.59, 8.88], [-2.08, 5.99, 10.54], [-0.0, 4.8, 14.06], [-2.08, 3.6, 15.72], [-2.08, 6.0, 17.39], [-0.0, 4.79, 20.83], [-2.03, 3.56, 22.5], [-1.97, 6.02, 24.12], [-4.64, 0.52, 37.43], [-1.56, 0.27, 37.29], [-2.98, 1.81, 37.58], [-1.54, 5.4, 37.3], [-1.7, 3.36, 36.91], [-4.49, 3.11, 36.81], [-3.2, 5.47, 35.99], [-6.24, 5.51, 35.86], [-4.69, 7.02, 35.58], [-6.26, 3.41, 35.63], [-6.3, 1.28, 35.39], [-3.08, 1.26, 35.29], [-4.69, 3.59, 34.18], [-1.58, 3.56, 34.15], [-3.14, 5.05, 33.92], [-1.53, 1.43, 33.85], [-1.57, 6.47, 33.63], [-4.69, 6.5, 33.59], [-3.12, 1.57, 32.48], [-6.23, 1.56, 32.44], [-4.68, 3.03, 32.17], [-6.28, 6.63, 32.18], [-6.23, 4.51, 31.91], [-3.12, 4.5, 31.88], [-4.68, 6.76, 30.77], [-1.56, 6.79, 30.71], [-3.13, 1.02, 30.43], [-1.54, 4.64, 30.5], [-1.57, 2.51, 30.21], [-4.68, 2.49, 30.16], [-3.1, 4.79, 29.06], [-6.29, 4.78, 29.01], [-4.69, 6.23, 28.77], [-6.26, 2.65, 28.72], [-6.23, 0.54, 28.51], [-3.19, 0.59, 28.39], [-4.52, 2.94, 27.51], [-1.7, 2.71, 27.45], [-3.0, 4.27, 26.83], [-1.55, 0.7, 27.04], [-1.6, 5.85, 27.03], [-4.7, 5.54, 26.91], [-10.87, 0.52, 37.43], [-7.79, 0.27, 37.29], [-9.21, 1.81, 37.58], [-7.77, 5.4, 37.3], [-7.93, 3.36, 36.91], [-10.72, 3.11, 36.81], [-9.44, 5.47, 35.99], [-0.01, 5.51, 35.86], [-10.93, 7.02, 35.58], [-0.03, 3.41, 35.63], [-0.07, 1.28, 35.39], [-9.31, 1.26, 35.29], [-10.92, 3.59, 34.18], [-7.81, 3.56, 34.15], [-9.37, 5.05, 33.92], [-7.77, 1.43, 33.85], [-7.8, 6.47, 33.63], [-10.92, 6.5, 33.59], [-9.35, 1.57, 32.48], [-12.46, 1.56, 32.44], [-10.91, 3.03, 32.17], [-0.04, 6.63, 32.18], [-12.46, 4.51, 31.91], [-9.35, 4.5, 31.88], [-10.92, 6.76, 30.76], [-7.8, 6.79, 30.73], [-9.38, 1.02, 30.43], [-7.78, 4.63, 30.51], [-7.81, 2.5, 30.21], [-10.93, 2.48, 30.16], [-9.32, 4.79, 29.06], [-0.06, 4.8, 28.96], [-10.93, 6.24, 28.76], [-0.03, 2.66, 28.72], [-0.02, 0.54, 28.5], [-9.42, 0.58, 28.38], [-10.73, 2.95, 27.55], [-7.92, 2.69, 27.43], [-9.19, 4.25, 26.81], [-7.75, 0.66, 27.07], [-7.78, 5.81, 27.07], [-10.84, 5.54, 26.89]], "relaxed_positions_A": [[-6.24, 1.2, 7.22], [-8.32, 7.19, 8.88], [-8.32, 2.39, 10.54], [-6.23, 1.2, 14.06], [-8.31, 0.0, 15.72], [-8.31, 2.4, 17.39], [-6.19, 1.16, 20.84], [-8.29, 0.06, 22.47], [-8.28, 2.38, 24.12], [-8.31, 4.79, 7.22], [-10.39, 3.59, 8.88], [-10.39, 5.99, 10.54], [-8.31, 4.8, 14.06], [-10.39, 3.6, 15.72], [-10.39, 6.0, 17.39], [-8.24, 4.82, 20.92], [-10.4, 3.56, 22.48], [-10.43, 6.03, 24.11], [-2.08, 1.2, 7.22], [-4.16, 7.19, 8.88], [-4.16, 2.39, 10.54], [-2.08, 1.2, 14.06], [-4.16, 0.0, 15.72], [-4.16, 2.4, 17.39], [-2.09, 1.19, 20.8], [-4.11, 0.0, 22.53], [-4.13, 2.31, 24.22], [-4.16, 4.79, 7.22], [-6.24, 3.59, 8.88], [-6.24, 5.99, 10.54], [-4.16, 4.8, 14.06], [-6.23, 3.6, 15.72], [-6.23, 6.0, 17.39], [-4.12, 4.78, 20.92], [-6.16, 3.53, 22.56], [-6.12, 5.93, 24.35], [-10.39, 1.2, 7.22], [-0.0, 7.19, 8.88], [-0.0, 2.39, 10.54], [-10.39, 1.2, 14.06], [0.0, 0.0, 15.72], [0.0, 2.4, 17.39], [-10.34, 1.19, 20.77], [-12.45, 0.03, 22.4], [-12.41, 2.34, 24.14], [-0.0, 4.79, 7.22], [-2.08, 3.59, 8.88], [-2.08, 5.99, 10.54], [0.0, 4.8, 14.06], [-2.08, 3.6, 15.72], [-2.08, 6.0, 17.39], [0.02, 4.77, 20.8], [-2.02, 3.53, 22.56], [-1.94, 5.99, 24.13], [-4.66, 0.52, 37.47], [-1.58, 0.26, 37.33], [-3.0, 1.8, 37.62], [-1.56, 5.39, 37.34], [-1.72, 3.35, 36.95], [-4.51, 3.1, 36.84], [-3.22, 5.46, 36.03], [-6.26, 5.51, 35.9], [-4.71, 7.01, 35.62], [-6.28, 3.41, 35.67], [-6.32, 1.27, 35.43], [-3.1, 1.26, 35.33], [-4.71, 3.58, 34.22], [-1.59, 3.56, 34.19], [-3.16, 5.04, 33.96], [-1.55, 1.42, 33.89], [-1.59, 6.47, 33.67], [-4.7, 6.49, 33.63], [-3.14, 1.56, 32.52], [-6.25, 1.55, 32.48], [-4.7, 3.03, 32.21], [-6.29, 6.63, 32.22], [-6.25, 4.5, 31.95], [-3.14, 4.49, 31.92], [-4.68, 6.76, 30.81], [-1.59, 6.78, 30.77], [-3.15, 1.04, 30.45], [-1.55, 4.64, 30.52], [-1.58, 2.51, 30.23], [-4.69, 2.5, 30.18], [-3.11, 4.8, 29.08], [-6.31, 4.8, 29.04], [-4.71, 6.24, 28.8], [-6.29, 2.68, 28.76], [-6.25, 0.57, 28.52], [-3.24, 0.6, 28.41], [-4.54, 2.93, 27.57], [-1.72, 2.73, 27.46], [-3.03, 4.28, 26.85], [-1.56, 0.73, 27.04], [-1.61, 5.87, 27.06], [-4.73, 5.51, 26.95], [-10.89, 0.52, 37.47], [-7.81, 0.26, 37.33], [-9.23, 1.8, 37.62], [-7.79, 5.39, 37.34], [-7.95, 3.35, 36.95], [-10.74, 3.1, 36.84], [-9.45, 5.46, 36.03], [-0.03, 5.51, 35.9], [-10.94, 7.01, 35.62], [-0.05, 3.41, 35.67], [-0.09, 1.27, 35.43], [-9.33, 1.26, 35.33], [-10.94, 3.58, 34.22], [-7.83, 3.56, 34.19], [-9.39, 5.04, 33.96], [-7.79, 1.42, 33.89], [-7.82, 6.47, 33.67], [-10.94, 6.49, 33.63], [-9.37, 1.56, 32.52], [-12.48, 1.55, 32.48], [-10.93, 3.03, 32.21], [-0.06, 6.63, 32.22], [-12.48, 4.5, 31.95], [-9.37, 4.49, 31.92], [-10.92, 6.75, 30.79], [-7.82, 6.79, 30.79], [-9.39, 1.04, 30.45], [-7.79, 4.64, 30.54], [-7.81, 2.51, 30.24], [-10.94, 2.5, 30.18], [-9.34, 4.8, 29.08], [-0.09, 4.81, 29.0], [-10.95, 6.25, 28.78], [-0.06, 2.68, 28.73], [-0.05, 0.57, 28.5], [-9.47, 0.59, 28.41], [-10.74, 2.93, 27.59], [-7.92, 2.7, 27.45], [-9.22, 4.26, 26.84], [-7.77, 0.68, 27.09], [-7.81, 5.83, 27.14], [-10.87, 5.53, 26.93]], "largest_force_eV_per_A": 0.054}, "run_times": ["structure search with the learned potential PET-MAD and D3 (138 atoms): 229 s on 16 vCPUs (AMD EPYC).", "r²SCAN+rVV10 potentials and edges of a bulk crystal in our DFT code (3 atoms): 5 s on 16 vCPUs (AMD EPYC).", "HSE06 band edges of a bulk crystal in our DFT code (3 atoms): 6 s on 16 vCPUs (AMD EPYC).", "r²SCAN+rVV10 relaxation of a slab in our DFT code, 7 runs (54 to 138 atoms): 27 to 1,020 s each on 16 vCPUs (AMD EPYC, Intel Xeon).", "r²SCAN+rVV10 single point of a slab in our DFT code, 3 runs (138 atoms): 403 to 836 s each on 60 vCPUs (Intel Xeon).", "r²SCAN+rVV10 single point of a slab in our DFT code, 4 runs (54 to 84 atoms): 70 to 162 s each on 16 vCPUs (AMD EPYC, Intel Xeon)."]}